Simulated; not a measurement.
{"reaction": "MoOF4 + Si(OCH3)(OSiH3)3 → Mo(OSi(OSiH3)3)(CH3O)F4", "site": "Si(OCH3)(OSiH3)3 stands for a methoxy group. The surface is silica.", "what": "Addition across Mo=O. It breaks Si–O, and makes Mo–O and Si–O.", "about": "In area-selective deposition, unwanted growth often starts at a few sites or flaws of the surface that should stay bare. This is one first reaction at such a site, of a precursor, a fragment of one, an inhibitor, a co-reactant or a by-product. The second reactant is a small molecule that stands for one site of a surface, and its other groups only cap the bonds that would go on into the solid. It's free in the gas, so it lacks the solid's stiffness, crowding and neighbouring sites, and a cap that bends round and binds can set a value or a trend. Each molecule is taken as a monomer, though some dimerise, as many of Al's do. The entropies and rates are those of two free molecules, so they don't give a chance of sticking to a surface. The reaction was listed by rule, so the same pair may react faster in another way, and its molecules may never have been made. A complex may be held by a cap, and needn't be the lowest. Formulas show which atoms were joined at the start, and no multiple bonds.", "method": {"program": "PySCF 2.15.1, in Gaussian basis sets with density fitting. Elements beyond Kr have scalar-relativistic core potentials, and lighter ones no relativity.", "search": "The learned potential OrbMol-v2 searched each molecule's shapes, conformers and spins. It sought the path from random guesses with the bonds half made, and by drawing the free molecules together, and followed each saddle down on both sides. Isomers of one complex are taken to interconvert freely.", "structures": "The lowest few forms of each molecule and the lowest path's saddles were relaxed in ωB97X-D3(BJ), in def2-TZVP with def2-SVP on C and H. So were that path's intermediates, and the reactants' complex and the deepest one where the potential binds them by over 34 kJ/mol, in one whole spin. That functional also gave the harmonic vibrations (by finite differences), the dipoles, the Mayer bond orders and the Hirshfeld charges, whose free atoms are spherical, spin-restricted Hartree–Fock ones. A structure that is marked as repeated is ωB97X-V's instead, as are its vibrations.", "energies": "Single points on those structures in def2-TZVPD, with no counterpoise correction. ωB97M-V is the main method, and each molecule has the spin that is lowest in it. Open shells are unrestricted, and so is a singlet saddle, pair's complex or molecule with a partly filled d shell, where ωB97X-D3(BJ) finds that lower. Those states were tested for stability only in that functional, from which the others start. The d⁰ molecules of Cr, Ru and Os were tested too, unless a doubt says otherwise, but are taken as open shells only where all four functionals prefer that by 8 kJ/mol or more, since exact exchange favours it. Other singlet molecules are restricted and untested. r²SCAN has no exact exchange, and usually puts barriers too low. Spin–orbit coupling is left out, but for the levels of free O, OH and halogen atoms, which are from separate first-order PBE0 runs in our DFT code.", "thermal_terms": "Ideal gases at 1 bar, of rigid rotors with unscaled harmonic vibrations, each in one conformer. The entropy of modes under about 100 cm⁻¹ is damped by Grimme's formula. All the methods share these terms.", "rates": "Transition-state theory from the free reactants over each saddle, with Eckart's tunnelling. That is in series with their meeting, as hard spheres 5 Å across, and with the products' parting, by detailed balance with such a meeting (or for a single product, with its falling apart at kT/h). They're forward rates, in the limit of high pressure, with any complex in a steady state. An error of 10 kJ/mol changes one eightfold at 300 °C. The shared entropies' error can be tenfold too, and isn't in the spread."}, "known_errors": ["Against measurements on small molecules, ωB97M-V missed three of our five marks. Its reaction enthalpies are off by 7 kJ/mol on average (8%) in 27 cases with no transition metal, which passed, and by 20 (24%) in 14 with one, which missed. Its 16 rates of abstraction are off threefold on average, which passed. Its 12 other rates are off twentyfold, and their changes between like cases by 106%, which missed. The worst are its only two of transition metals: Ti(NMe2)4 with NH3 is ten million times too slow, for no known reason, and Fe(CO)4 with H2, which changes spin, 20,000 times too fast. Its 20 activation energies are off by 7 kJ/mol (42%), which missed. In that order CCSD(T), which lacks that Ti case, is off by 6%, 16%, elevenfold, eightfold and 21%. Four more cases have no calculated rate. Nearly all the rates are of silanes and germanes, and none is of Mo, W, Ru, Rh or Ir, nor of an exchange between centres, a silylation, an addition to an oxo or a transfer of O.", "In 47 random cases with a rate, most of them small, a separate search from other random starts gave one over ten times higher in 1 (2%), by 300,000 times, and over ten times lower in 2.", "DFT refines only the potential's lowest saddle for a stage, unless that fails. ", "No site's model was checked against a measurement on a surface. So a small difference between two sites may be chance."], "molecules": {"MoOF4": {"spin": "singlet", "charges_e": ["Mo +1.13"], "dipole_D": 0.24, "symmetry_number": 4}, "Si(OCH3)(OSiH3)3": {"spin": "singlet", "reacting_bonds": ["Si–O 1.62 Å, order 1.24"], "charges_e": ["Si +0.60"], "dipole_D": 1.13, "symmetry_number": 1}, "Mo(OSi(OSiH3)3)(CH3O)F4": {"repeated": "So it was repeated in ωB97X-V, which gave any structure and vibrations here. ", "spin": "singlet", "reacting_bonds": ["Mo–O 1.80 Å, order 1.14", "Si–O 1.67 Å, order 0.95"], "charges_e": ["Mo +1.08", "Si +0.63"], "dipole_D": 3.75, "symmetry_number": 1}}, "the_parted_bond_in_the_product": "Si–O 4.06 Å, order 0.00", "reaction_enthalpy_at_298_K_kJ_mol": {"ωB97M-V": -17.3, "PW6B95-D3(BJ)": -36.2, "PBE0-D3(BJ)": -29.0, "r²SCAN-D4": -45.9, "range": "28.6 kJ/mol, 89% of their mean size", "signs": "agree"}, "of_which_zero_point_kJ_mol": 3.3, "reaction_entropy_at_298_K_J_mol_K": -186.4, "ωB97M-V_reaction_free_energy_at_1_bar_kJ_mol": {"100 °C": 52.9, "200 °C": 72.2, "300 °C": 91.2, "400 °C": 110.2}, "paths": [{"whole_spin": "singlet", "tries": 224, "path": "The lowest found. A lower one may exist.", "stages": [{"repeated": "So it was repeated in ωB97X-V, which gave any structure and vibrations here. ", "saddle_between": "the reactants' complex and the product, by descents in DFT", "imaginary_mode_cm-1": "85i", "enthalpy_over_the_free_reactants_at_298_K_kJ_mol": {"ωB97M-V": 51.8, "PW6B95-D3(BJ)": 43.1, "PBE0-D3(BJ)": 48.6, "r²SCAN-D4": 32.2, "range": "19.6 kJ/mol, 45% of their mean size", "signs": "agree"}, "of_which_zero_point_kJ_mol": 5.0, "entropy_at_298_K_J_mol_K": -218.5, "parting": ["Si–O 1.84 Å, order 0.67"], "forming": ["Mo–O 2.04 Å, order 0.51", "Si–O 1.92 Å, order 0.54"], "charge_on_the_first_reactants_atoms_e": -0.02, "structure_Å": "Mo 0.00 0.00 0.00; F -0.93 -1.41 0.69; F -0.39 -0.68 -1.66; F 1.72 -0.57 -0.33; F 0.58 0.31 1.71; O -1.17 1.28 -0.05; C 2.26 1.99 -0.94; H 2.83 1.82 -0.01; H 2.63 1.33 -1.73; H 2.34 3.04 -1.25; O 0.88 1.71 -0.69; Si -0.45 2.98 -0.56; O 0.17 3.74 -1.88; Si -0.48 4.87 -2.89; H -1.61 4.30 -3.67; H -0.94 6.06 -2.13; H 0.61 5.27 -3.82; O 0.07 3.59 0.85; Si -0.48 4.67 1.97; H -1.82 4.25 2.47; H -0.58 6.02 1.37; H 0.49 4.68 3.09; O -2.02 3.49 -0.75; Si -3.58 3.05 -0.52; H -3.81 2.63 0.89; H -3.94 1.92 -1.42; H -4.43 4.23 -0.83"}]}], "rates": {"°C": [100, 200, 300, 400], "log10_rate_constant_cm3_per_molecule_and_s": {"ωB97M-V": [-25.1, -23.3, -22.2, -21.3], "PW6B95-D3(BJ)": [-23.9, -22.4, -21.4, -20.6], "PBE0-D3(BJ)": [-24.6, -23.0, -21.9, -21.1], "r²SCAN-D4": [-22.3, -21.2, -20.4, -19.8], "range": [2.8, 2.1, 1.8, 1.5]}, "ωB97M-V_log10_chance_per_collision": [-15.4, -13.7, -12.6, -11.8], "ωB97M-V_limited_at_300_°C_by": "a saddle", "ωB97M-V_tunnelling_factor_at_the_highest_saddle": [1.0, 1.0, 1.0, 1.0]}, "run_times": ["search over shapes, conformers and spins, with the learned potential OrbMol-v2, 2 runs (6 to 21 atoms): 22 to 102 s each on 4 vCPUs (AMD EPYC).", "ωB97X-D3(BJ) relaxations and vibrations, and single points in four functionals, in PySCF (6 atoms): 175 s on 8 vCPUs (AMD EPYC).", "ωB97X-D3(BJ) relaxations and vibrations, and single points in four functionals, in PySCF (21 atoms): 1,387 s on 16 vCPUs (AMD EPYC).", "search over shapes, conformers and spins, with the learned potential OrbMol-v2 (27 atoms): 322 s on 16 vCPUs (AMD EPYC).", "ωB97X-D3(BJ) relaxations and vibrations, and single points in four functionals, in PySCF (27 atoms): 7,690 s on 32 vCPUs (AMD EPYC).", "search for a reaction's path, with the learned potential OrbMol-v2, 2 runs (27 atoms): 1,650 to 1,832 s each on 16 vCPUs (AMD EPYC).", "ωB97X-D3(BJ) saddle search and vibrations, and single points in four functionals, in PySCF (27 atoms): 16,280 s on 32 vCPUs (Intel Xeon).", "ωB97X-V saddle search and vibrations, and single points in four functionals, in PySCF (27 atoms): 24,709 s on 32 vCPUs (Intel Xeon).", "ωB97X-V relaxations and vibrations, and single points in four functionals, in PySCF (27 atoms): 9,037 s on 32 vCPUs (AMD EPYC)."]}